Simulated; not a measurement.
{"material": "Fd-3m SrPd₂(110) on P-4m2 AlGaAs₂(112) [zincblende (110)]", "family": "metals on semiconductors and insulators", "design": {"substrate": "AlGaAs2", "film": "SrPd2", "fit": 1}, "method": "One abrupt interface between two stoichiometric slabs in vacuum, at 0 K, with the film strained to the substrate. Indices are on the axes of each space group's standard setting. Each crystal was relaxed beforehand in r²SCAN+rVV10 in VASP. The learned potential PET-MAD ranked its faces and endings, and with D3 chose the arrangement, and but for magnetic metals and some other magnets set the film's thinning and inner displacements and each slab's far face, which DFT holds as they are. r²SCAN+rVV10 in our DFT code (PAW, 480 eV, dipole correction) relaxed up to 6 Å on each side of the interface, and the same atoms of each slab alone, for up to three pairs of endings. The values are those of the pair with the highest work of separation less the cost of its two cuts, which is the potential's less what the bare slabs gain in DFT. Band edges are those of the unstrained bulk crystals in HSE06, plus any spin–orbit shift from r²SCAN in VASP, lined up by the atoms' potentials in each slab's middle, and followed to the interface along any field there.", "check_against_measurements": {"summary": "The barriers were compared with published measurements on 249 pairs, whatever face was measured and with a pair's two barriers related by its measured gap, and were 0.45 eV off for electrons and 0.53 for holes (root mean square), with the largest misses on wide gaps. Their differences between two substrates under one metal beat predicting none, though for electrons only narrowly without the gaps of over 5 eV, but those between two metals on one substrate didn't: they were 0.44 eV off against 0.38, though 70% of those measured at 0.2 eV or more had the right sign. The works were compared with those of 62 pairs, mostly from liquid drops on ceramics or glass and then raised by 28% (the median by which the solid metals' calculated surface energies exceed their liquids' measured surface tensions), and were 0.76 J/m² too high on average, most of all on nitrides, SiC and diamond, and their differences were worse than predicting none (1.04 against 0.54 J/m²). The dipole is unchecked. Where two metals' barriers were calculated to differ by 0.65 eV or more, the measured difference was typically a third of that, so a ranking of metals is the calculation's, and may not hold in real contacts. The 25 electron barriers that were calculated at 0.6 eV or less, with 1.5 eV or more for holes, were 0.5 eV too low on average. About a fifth of the library was added after this comparison: most of its magnets, ordered alloys and semimetals, every crystal of over 24 atoms, and those with Pr, Nd or a noble gas. Eleven electron barriers with those metals, seven of them Cr's, were then 0.77 eV off, or 0.43 without Cr on BN, which was 2.2 eV too low. Three more were stopped unfinished.", "properties": {"electron barrier": {"bar": "missed, with an error in a change of substrate of 0.63 eV, against a bar of 0.40 and 1.31 for predicting no change", "least_change_taken_as_resolved": "0.65 eV"}, "hole barrier": {"bar": "missed, with an error in a change of substrate of 0.80 eV, against a bar of 0.40 and 1.71 for predicting no change", "least_change_taken_as_resolved": "0.8 eV"}}, "failed": {"a barrier's change between two metals on one substrate": "an error of 0.44 eV, against a bar of 0.40 and 0.38 for predicting no change", "work of separation": "an error in a change of 1.04 J/m², against a bar of 0.45 and 0.54 for predicting no change"}}, "known_limit": "Against measurements of liquid metals on crystals with a gap, this method's works of separation did worse than predicting no change. They are those of ideal, clean faces, and can be many times the measured ones, above all on diamond, SiC and nitrides.", "warnings": ["AlGaAs₂ is a small ordered cell, which stands for a crystal whose mixed atoms are usually disordered. Its gap and band edges may differ from a random one's by a few tenths of an eV.", "Nothing tests how far the two crystals would react in time, or whether this interface could be grown. Other faces, endings or oxygen contents can give very different values."], "substrate": {"formula": "AlGaAs2", "space_group": "P-4m2", "lattice_lengths_A": [3.996, 3.996, 5.672], "face": "(112)", "cells_in_the_ending": 1, "outer_planes_before_relaxing": "AlGaAs₂, AlGaAs₂ at 2.0 Å", "on_the_relaxed_bare_face": "each element's outermost atom lies at a depth of 0.0 Å for As, 0.7 Å for Ga and 0.7 Å for Al", "hse06_gap_eV": 1.75, "r2scan_rvv10_gap_without_spin_orbit_coupling_eV": 1.46, "spin_orbit_coupling_included": true, "bare_ionisation_energy_eV": 5.47, "bare_electron_affinity_eV": 3.72}, "film": {"formula": "SrPd2", "space_group": "Fd-3m", "lattice_lengths_A": [7.834, 7.834, 7.834], "face": "(110)", "cells_in_the_ending": 1, "outer_planes_before_relaxing": "Pd₂, Sr₂Pd₂ at 1.4 Å, Pd₂ at 2.8 Å", "on_the_relaxed_bare_face": "each element's outermost atom lies at a depth of 0.0 Å for Pd and 0.9 Å for Sr", "note": "The lattice lengths are the unstrained crystal's, and the bare levels the strained film's.", "bare_work_function_eV": 3.81}, "fit": "1 cell of SrPd₂(110) on 1 of AlGaAs₂(112), with [1-10] along [1-10], in 45.2 Å² and 74 atoms; the film is strained by +2.2% and +2.0% in the plane and −1.8% along its normal", "values": {"electron_barrier_eV": 1.11, "hole_barrier_eV": 0.64, "work_of_separation_J_per_m2": 1.77, "shortest_distance_across_A": 2.38, "interface_dipole_eV": -1.02}, "standard_errors": {"work_of_separation_J_per_m2": 0.05, "interface_dipole_eV": 0.17, "shortest_distance_across_A": 0.04}, "definitions": {"electron_barrier_eV": "The substrate's conduction edge less the Fermi level.", "hole_barrier_eV": "The Fermi level less the substrate's valence edge.", "work_of_separation_J_per_m2": "The energy to part the interface into two relaxed slabs, with the film still strained.", "shortest_distance_across_A": "The shortest distance between an atom of the substrate and one of the film.", "interface_dipole_eV": "How far joining raises the film's levels against the substrate's, from where a common vacuum level puts them.", "standard_errors": "Rough allowances for tied endings, a field in a slab, charge in r²SCAN's bands or a semimetal's gap on the k-mesh. They aren't statistical, and leave out the method's own error."}, "search": ["the learned potential PET-MAD, with D3's dispersion, relaxed 32 placings of 3 pairs of endings, and has a work of separation of 1.77 J/m² for this one", "AlGaAs₂ ends, before relaxing and in one cell of its face, in AlGaAs₂, AlGaAs₂ at 2.0 Å", "SrPd₂ ends, before relaxing and in one cell of its face, in Pd₂, Sr₂Pd₂ at 1.4 Å, Pd₂ at 2.8 Å", "AlGaAs₂'s indices are on its ordered cell's axes, and its (112) is the (110) face of its parent zincblende"], "other_endings": ["in the same DFT with SrPd₂ ending in Pd, Sr₂Pd₂ at 1.4 Å, Pd₂ at 2.8 Å (the cut goes through a plane of Pd₂, and leaves it partly filled, with Pd), which ranks 0.08 J/m² behind: electron barrier 1.11 eV, hole barrier 0.64 eV, dipole −1.35 eV and work of separation 1.67 J/m², with a bare work function of 3.48 eV for SrPd₂ and Pd–Al nearest across (its joined cell's furthest atom, of Sr, moved 0.49 Å)", "in the same DFT with SrPd₂ ending in Sr₂Pd₂, Pd₂ at 1.4 Å, Sr₂Pd₂ at 2.8 Å, which ranks 0.32 J/m² behind: electron barrier 1.00 eV, hole barrier 0.75 eV, dipole −1.89 eV and work of separation 1.45 J/m², with a bare work function of 2.82 eV for SrPd₂ and Pd–Al nearest across (its joined cell's furthest atom, of Ga, moved 1.61 Å; less sure, for a rearranged joined cell)", "another pair of endings ties with the first, in this ranking or in the potential's alone, so its values could have come first"], "bonding": "shortest distance across 2.38 Å (Pd–Ga, the film's atom first); contacts within 1.17 times their covalent radii and 0.7 Å of both atoms' shortest: Pd–Ga 2.2 per nm² at 2.38 Å, Pd–As 6.6 per nm² at 2.42–2.94 Å, Pd–Al 6.6 per nm² at 2.64–2.87 Å, Sr–As 2.2 per nm² at 3.10 Å", "structure": {"cell_A": [[5.651, 0.0, 0.0], [0.0, 8.007, 0.0], [0.0, 0.0, 48.0]], "symbols": "As Ga Al As As Ga Al As As Ga Al As As Ga Al As As Ga Al As As Ga Al As As Ga Al As As Ga Al As As Ga Al As As Ga Al As As Ga Al As Sr Sr Pd Pd Pd Pd Sr Sr Pd Pd Pd Pd Sr Sr Pd Pd Pd Pd Sr Sr Pd Pd Pd Pd Sr Sr Pd Pd Pd Pd", "substrate_atoms": 44, "positions_from_the_learned_potential_A": [[4.04, 1.96, 7.03], [5.23, 3.95, 7.72], [5.23, 7.97, 7.71], [4.07, 5.96, 7.04], [1.42, 7.96, 9.28], [2.84, 1.95, 9.19], [2.84, 5.96, 9.17], [1.42, 3.96, 9.29], [4.21, 5.95, 11.24], [5.63, 7.95, 11.28], [5.64, 3.96, 11.29], [4.22, 1.96, 11.26], [1.41, 3.95, 13.26], [2.83, 5.95, 13.27], [2.83, 1.95, 13.27], [1.41, 7.96, 13.27], [4.24, 1.96, 15.27], [0.0, 3.96, 15.27], [0.0, 7.96, 15.27], [4.24, 5.96, 15.27], [1.41, 7.97, 17.27], [2.83, 1.96, 17.27], [2.83, 5.97, 17.27], [1.41, 3.97, 17.27], [4.24, 5.97, 19.27], [0.0, 7.98, 19.27], [0.0, 3.97, 19.27], [4.24, 1.97, 19.27], [1.41, 3.98, 21.27], [2.83, 5.98, 21.27], [2.83, 1.98, 21.27], [1.41, 7.99, 21.28], [4.25, 1.97, 23.26], [5.65, 3.98, 23.29], [5.65, 7.97, 23.26], [4.23, 5.98, 23.28], [1.47, 7.99, 25.22], [2.84, 2.03, 25.25], [2.82, 5.91, 25.28], [1.35, 3.97, 25.33], [4.26, 6.0, 27.25], [5.52, 0.05, 27.02], [0.27, 4.02, 27.6], [3.86, 2.54, 27.43], [5.41, 6.04, 40.95], [2.59, 0.63, 40.97], [4.0, 3.33, 40.57], [1.17, 3.33, 40.57], [2.59, 5.44, 39.62], [5.41, 1.21, 39.63], [2.59, 2.35, 38.06], [5.41, 4.3, 38.06], [1.17, 7.33, 38.23], [4.0, 7.33, 38.23], [5.41, 1.29, 36.83], [2.58, 5.36, 36.83], [5.41, 6.35, 35.46], [2.58, 0.3, 35.46], [3.99, 3.33, 35.47], [1.17, 3.32, 35.46], [2.58, 5.32, 34.1], [5.41, 1.32, 34.1], [2.6, 2.25, 32.65], [5.39, 4.3, 32.8], [1.19, 7.35, 32.75], [4.0, 7.34, 32.74], [5.46, 1.33, 31.46], [2.57, 5.4, 31.4], [5.42, 6.32, 30.09], [2.62, 0.42, 29.41], [3.9, 3.37, 30.09], [1.07, 3.46, 30.11], [2.41, 5.16, 28.61], [5.48, 1.49, 28.86]], "relaxed_positions_A": [[4.04, 1.96, 7.03], [5.23, 3.95, 7.72], [5.23, 7.97, 7.71], [4.07, 5.96, 7.04], [1.42, 7.96, 9.28], [2.84, 1.95, 9.19], [2.84, 5.96, 9.17], [1.42, 3.96, 9.29], [4.21, 5.95, 11.24], [5.63, 7.95, 11.28], [5.64, 3.96, 11.29], [4.22, 1.96, 11.26], [1.41, 3.95, 13.26], [2.83, 5.95, 13.27], [2.83, 1.95, 13.27], [1.41, 7.96, 13.27], [4.24, 1.96, 15.27], [0.0, 3.96, 15.27], [0.0, 7.96, 15.27], [4.24, 5.96, 15.27], [1.41, 7.97, 17.27], [2.83, 1.96, 17.27], [2.83, 5.97, 17.27], [1.41, 3.97, 17.27], [4.24, 5.97, 19.27], [0.0, 7.98, 19.27], [0.0, 3.97, 19.27], [4.24, 1.97, 19.27], [1.41, 3.98, 21.27], [2.83, 5.98, 21.27], [2.83, 1.98, 21.27], [1.41, 7.99, 21.28], [4.27, 1.97, 23.23], [5.66, 3.99, 23.31], [5.66, 7.96, 23.27], [4.23, 5.98, 23.28], [1.46, 7.97, 25.25], [2.84, 2.0, 25.19], [2.82, 5.91, 25.29], [1.37, 3.96, 25.38], [4.26, 5.98, 27.26], [5.46, 0.08, 27.04], [0.25, 4.01, 27.67], [3.97, 2.43, 27.32], [5.39, 6.05, 41.02], [2.57, 0.64, 41.03], [3.98, 3.33, 40.64], [1.15, 3.33, 40.63], [2.57, 5.45, 39.69], [5.39, 1.22, 39.69], [2.56, 2.35, 38.13], [5.39, 4.31, 38.12], [1.15, 7.34, 38.3], [3.98, 7.34, 38.3], [5.39, 1.29, 36.9], [2.56, 5.37, 36.9], [5.39, 6.35, 35.53], [2.56, 0.31, 35.53], [3.97, 3.33, 35.53], [1.15, 3.33, 35.53], [2.56, 5.33, 34.17], [5.39, 1.33, 34.17], [2.59, 2.25, 32.67], [5.37, 4.31, 32.82], [1.17, 7.35, 32.82], [3.98, 7.34, 32.82], [5.46, 1.33, 31.53], [2.55, 5.42, 31.46], [5.39, 6.38, 30.12], [2.61, 0.48, 29.36], [3.88, 3.4, 30.09], [1.05, 3.5, 30.13], [2.39, 5.25, 28.68], [5.48, 1.48, 28.96]], "largest_force_eV_per_A": 0.019}, "run_times": ["structure search with the learned potential PET-MAD and D3 (74 atoms): 202 s on 16 vCPUs (AMD EPYC).", "r²SCAN+rVV10 potentials and edges of a bulk crystal in our DFT code (4 atoms): 7 s on 16 vCPUs (Intel Xeon).", "HSE06 band edges of a bulk crystal in our DFT code (4 atoms): 9 s on 16 vCPUs (AMD EPYC).", "r²SCAN+rVV10 relaxation of a slab in our DFT code, 7 runs (30 to 74 atoms): 47 to 440 s each on 16 vCPUs (Intel Xeon).", "r²SCAN+rVV10 single point of a slab in our DFT code, 7 runs (30 to 74 atoms): 60 to 281 s each on 16 vCPUs (Intel Xeon)."]}